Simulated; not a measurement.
{"series": "The head-to-tail 90° wall on (101), in PbTiO₃, on its own relaxed lattice, with a defect at (0, 0, 0) of the non-polar parent's cell, in a supercell of 260 sites", "what_changes": "the defect", "about": "These values are gathered from the members' own records, and the series may have further members that aren't given here. A pair of members is compared in the methods that have both. The methods disagree on it if two put it in opposite orders, each by more than any stated margin, and it's otherwise too close to tell if one is within that margin. Signs are counted likewise. A percentage is null where the mean size is within the margin. Agreement between methods doesn't show that they're right.", "quantities": [{"quantity": "the defect's binding energy to the wall, in eV", "methods_and_checks": ["Plane-wave PAW DFT at 0 K in the DFT code. The structures are r²SCAN+rVV10's, and the other methods are single points on those. No measured binding energy was found. In cells of 1.5 to 2.25 times the area, those of 54 cases in wurtzites changed on average by 7% of their mean size (one more took another form), three in PbTiO₃ by 27% and nine in HfO₂ by 23%."], "members": [{"member": "Ba in place of Pb, neutral", "r²SCAN+rVV10": 0.081, "r²SCAN": 0.081, "PBEsol": 0.067, "LDA": 0.06, "HSE06": 0.074}, {"member": "Bi in place of Pb, with a charge of +1", "note": "The potential steps by 0.14 V at the wall, and the periodic cell distorts that, which can move this charged defect's energies by about 0.07 eV.", "r²SCAN+rVV10": 0.073, "r²SCAN": 0.077, "PBEsol": 0.068, "LDA": 0.084, "HSE06": 0.093}, {"member": "Ca in place of Pb, neutral", "r²SCAN+rVV10": 0.002, "r²SCAN": 0.003, "PBEsol": 0.001, "LDA": 0.005, "HSE06": 0.007}, {"member": "K in place of Pb, with a charge of −1", "note": "The potential steps by 0.14 V at the wall, and the periodic cell distorts that, which can move this charged defect's energies by about 0.07 eV.", "r²SCAN+rVV10": 0.083, "r²SCAN": 0.084, "PBEsol": 0.068, "LDA": 0.065, "HSE06": 0.075}, {"member": "Na in place of Pb, with a charge of −1", "note": "The potential steps by 0.14 V at the wall, and the periodic cell distorts that, which can move this charged defect's energies by about 0.07 eV.", "r²SCAN+rVV10": 0.036, "r²SCAN": 0.04, "PBEsol": 0.035, "LDA": 0.043, "HSE06": 0.05}, {"member": "Sr in place of Pb, neutral", "r²SCAN+rVV10": 0.044, "r²SCAN": 0.042, "PBEsol": 0.024, "LDA": 0.012, "HSE06": 0.024}, {"member": "a vacancy of Pb, with a charge of −2", "note": "The potential steps by 0.14 V at the wall, and the periodic cell distorts that, which can move this charged defect's energies by about 0.14 eV.", "r²SCAN+rVV10": 0.09, "r²SCAN": 0.092, "PBEsol": 0.076, "LDA": 0.072, "HSE06": 0.082}], "agreement": {"margin": 0.02, "all methods": {"on_each_member's_sign": {"agree": 5, "disagree": 0, "too_close_to_tell": 2}, "on_each_pair's_order": {"agree": 12, "disagree": 0, "too_close_to_tell": 9}}, "r²SCAN against r²SCAN+rVV10": {"on_each_member's_sign": {"agree": 6, "disagree": 0, "too_close_to_tell": 1}, "on_each_pair's_order": {"agree": 14, "disagree": 0, "too_close_to_tell": 7}, "mean_difference": 0.00143, "mean_absolute_difference_as_percent_of_the_mean_size": 3.4, "mean_absolute_difference_in_changes_between_members_as_percent_of_their_mean_size": 6.8}, "PBEsol against r²SCAN+rVV10": {"on_each_member's_sign": {"agree": 6, "disagree": 0, "too_close_to_tell": 1}, "on_each_pair's_order": {"agree": 14, "disagree": 0, "too_close_to_tell": 7}, "mean_difference": -0.01, "mean_absolute_difference_as_percent_of_the_mean_size": 17.1, "mean_absolute_difference_in_changes_between_members_as_percent_of_their_mean_size": 23.8}, "LDA against r²SCAN+rVV10": {"on_each_member's_sign": {"agree": 5, "disagree": 0, "too_close_to_tell": 2}, "on_each_pair's_order": {"agree": 12, "disagree": 0, "too_close_to_tell": 9}, "mean_difference": -0.00971, "mean_absolute_difference_as_percent_of_the_mean_size": 26.9, "mean_absolute_difference_in_changes_between_members_as_percent_of_their_mean_size": 52.2}, "HSE06 against r²SCAN+rVV10": {"on_each_member's_sign": {"agree": 6, "disagree": 0, "too_close_to_tell": 1}, "on_each_pair's_order": {"agree": 13, "disagree": 0, "too_close_to_tell": 8}, "mean_difference": -0.000571, "mean_absolute_difference_as_percent_of_the_mean_size": 20.0, "mean_absolute_difference_in_changes_between_members_as_percent_of_their_mean_size": 44.8}}}, {"quantity": "the highest climb to pass the defect, in the harder direction, less the clean wall's barrier, in eV", "methods_and_checks": ["Plane-wave PAW DFT at 0 K in the DFT code. The structures are r²SCAN+rVV10's, and the other methods are single points on those. These barriers are for a periodic cell, and none has been checked against a measurement. In AlN eight defects' effects on one changed by 100% of their mean size, on average, in a cell of twice the area."], "members": [{"member": "Ba in place of Pb, neutral", "r²SCAN+rVV10": 0.081, "r²SCAN": 0.081, "PBEsol": 0.068}, {"member": "Bi in place of Pb, with a charge of +1", "note": "The potential steps by 0.14 V at the wall, and the periodic cell distorts that, which can move this charged defect's energies by about 0.07 eV.", "r²SCAN+rVV10": 0.308, "r²SCAN": 0.316, "PBEsol": 0.281}, {"member": "Ca in place of Pb, neutral", "r²SCAN+rVV10": 0.092, "r²SCAN": 0.097, "PBEsol": 0.111}, {"member": "K in place of Pb, with a charge of −1", "note": "The potential steps by 0.14 V at the wall, and the periodic cell distorts that, which can move this charged defect's energies by about 0.07 eV.", "r²SCAN+rVV10": 0.137, "r²SCAN": 0.141, "PBEsol": 0.122}, {"member": "Na in place of Pb, with a charge of −1", "note": "The potential steps by 0.14 V at the wall, and the periodic cell distorts that, which can move this charged defect's energies by about 0.07 eV.", "r²SCAN+rVV10": 0.102, "r²SCAN": 0.107, "PBEsol": 0.096}, {"member": "Sr in place of Pb, neutral", "r²SCAN+rVV10": 0.044, "r²SCAN": 0.042, "PBEsol": 0.025}, {"member": "a vacancy of Pb, with a charge of −2", "note": "The potential steps by 0.14 V at the wall, and the periodic cell distorts that, which can move this charged defect's energies by about 0.14 eV.", "r²SCAN+rVV10": 0.203, "r²SCAN": 0.209, "PBEsol": 0.182}], "agreement": {"margin": 0.02, "all methods": {"on_each_member's_sign": {"agree": 7, "disagree": 0}, "on_each_pair's_order": {"agree": 18, "disagree": 0, "too_close_to_tell": 3}}, "r²SCAN against r²SCAN+rVV10": {"on_each_member's_sign": {"agree": 7, "disagree": 0}, "on_each_pair's_order": {"agree": 19, "disagree": 0, "too_close_to_tell": 2}, "mean_difference": 0.00371, "mean_absolute_difference_as_percent_of_the_mean_size": 3.1, "mean_absolute_difference_in_changes_between_members_as_percent_of_their_mean_size": 4.0}, "PBEsol against r²SCAN+rVV10": {"on_each_member's_sign": {"agree": 7, "disagree": 0}, "on_each_pair's_order": {"agree": 18, "disagree": 0, "too_close_to_tell": 3}, "mean_difference": -0.0117, "mean_absolute_difference_as_percent_of_the_mean_size": 12.4, "mean_absolute_difference_in_changes_between_members_as_percent_of_their_mean_size": 16.1}}}]}